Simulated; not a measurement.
{"formula": "Mg9Ge5", "space_group": "R-3", "property": "orbital make-up of the electronic states", "method": {"name": "r²SCAN, with Löwdin's projections of the states", "program": "our DFT code", "known_error": "In our tests on 61 crystals, our DFT code and VASP agreed within 0.05 eV on a centre and 1 point on a share nine times in ten, but another choice of orbitals often changes a share by 10 to 60% of itself, and typically moves a centre by 0.1 eV, or by 0.3 for an early metal's d and 0.7 for a metal's p."}, "notes": ["Our DFT code projects the states on free atoms' orbitals, made orthogonal by Löwdin's method, and our own script averages over energy, so counts and shares are approximate.", "A shell's centre is the mean energy of the middle 80% of its filled states, over all its element's atoms, and its marks are the means around their 10% and 90% points. Its count includes its share of the bonds, so a formally empty shell has one too.", "Energies are from the valence-band top, and states are counted down to −17 eV. A shell may have gaps between its marks, so its centre is a mean and needn't be a level. Weight in a distant band can pull a mark far out, and the centre too.", "The shares of the highest filled and the lowest empty state are means over any states that are degenerate with them. Those within 0.3 eV can differ, since a flatter band nearby can outweigh that state."], "caution": "Some of these results are doubtful; see the notes after them.", "values": {"filled_shells": {"Ge 4s": {"electrons_per_atom": 1.7, "centre_eV": -8.55, "lower_mark_eV": -10.0, "upper_mark_eV": -4.3}, "Ge 4p": {"electrons_per_atom": 4.3, "centre_eV": -2.55, "lower_mark_eV": -4.9, "upper_mark_eV": -0.8}}, "shares_within_0.3_eV_of_the_valence_band_top_percent": {"Ge 4p": 90, "Ge 4s": 1, "the rest": 9}, "shares_within_0.3_eV_of_the_conduction_band_bottom_percent": {"Ge 4p": 23, "Ge 4s": 9, "the rest": 69}, "shares_of_the_highest_filled_state_percent": {"Ge 4p": 97, "the rest": 3}, "shares_of_the_lowest_empty_state_percent": {"Ge 4s": 7, "Ge 4p": 4, "the rest": 90}}, "structure": {"cell": {"a": 12.447, "c": 12.516}, "sites": [["Mg", "18f", 0.0755, 0.224, 0.252], ["Mg", "18f", 0.0731, 0.2357, 0.5815], ["Mg", "18f", 0.0762, 0.2349, 0.9161], ["Ge", "6c", 0, 0, 0.1429], ["Ge", "6c", 0, 0, 0.3608], ["Ge", "18f", 0.0012, 0.3373, 0.7498]], "relaxed_in": "r²SCAN", "starting_structure": "a guess, made by putting other elements into another crystal's structure, and relaxing or resizing it with learned potentials"}, "ground_state": {"method": "r²SCAN", "program": "our DFT code", "energy_above_hull_meV_per_atom": 68, "magnetic_order": "none"}, "notes_on_the_results": {"notes": ["The rest of the states lies in shells that aren't named, such as most elements' outer s, or in no orbital, as between the atoms. At the conduction-band bottom it is so large that the named shells are a poor description. Most metals' empty p shells aren't projected on, so their neighbours' counts and shares take in part of that weight.", "The remaining notes are on the crystal's structure and ground state.", "In r²SCAN, a gap as narrow as this crystal's is often half the real one, or less."]}, "run_times": {"this_property": ["Our DFT code, r²SCAN single point with density of states (28 atoms, 4×4×4 k-mesh, 7×7×7 k-mesh for the density of states): 50 s on 16 vCPUs (AMD EPYC)."]}}